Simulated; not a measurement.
{"interface": "coincidence interface of C54 TiSi2(001) with Ta-terminated WC-type TaN(0001)", "series": ["Clean interfaces of C54 TiSi2(001) with liners and caps", "Clean interfaces of conductors with Ta-terminated WC-type TaN(0001)"], "method": "Plane-wave PAW r²SCAN in our DFT code, at 0 K, with a smooth cutoff centred on 510 eV. The cell is a superlattice of 259 atoms and 138 Å², with no vacuum. The wire, TiSi2, has its own lattice, and its partner is strained to fit. The atoms and the period were relaxed with 2×2 k-points in the plane and 0.25 eV of Gaussian smearing. The works are from single points with 4×4 k-points and 0.2 eV, extrapolated to no smearing, each with a search for lower electronic states, magnetic ones included. The superlattice's k-points are staggered along z on purpose, for which our DFT code can warn of an asymmetric mesh. A parted cell has 13 Å of vacuum and a dipole correction, and was shaken and relaxed, with the atoms at the superlattice's second interface held. No reconstruction of a bare face was searched for. r²SCAN+rVV10, PBEsol and RPBE are single points on those structures, scaled to their own volumes of TiSi2.", "search": "The learned potentials PET-MAD-XS and PET-MAD proposed forms of a slab, in three independent searches. They made 80 relaxations and 176 short anneals, over translations of one crystal and over the number of TiSi2 formula units at the interface. DFT's low forms then had 4 anneals of 20 ps on another learned potential. The orientation and the partner's termination were chosen, and not searched. The interface was kept sharp, so mixing and reaction weren't tried. The wire's termination was chosen too, and it kept its formula, though a real interface may be richer in one of its elements. r²SCAN relaxed 8 of the forms. The lowest (on the finer mesh, where several were close), or a more symmetric one within 0.03 eV of it, was closed into the superlattice, whose second interface is as cut. That was relaxed again when shaken. Nothing there was over 0.05 eV lower.", "known_errors": "On the same structures of nine interfaces with small repeats and no magnetic metal, two of them with compound wires, VASP's r²SCAN (with rVV10 for one), on other k-points, gave works of separation within 0.05 J/m², and within 1.4%, of our DFT code's. In 12 interfaces with elemental wires that were drawn at random, and in five on SiO2, further anneals of twice the length, from another seed, found no form over 0.05 eV lower. No conductor's thickness was tested. A real liner is often amorphous, off its formula, oxidised or mixed with the wire, and a small cell has no widely spaced misfit dislocations.", "lab_check": "This sort missed its lab check, of works of adhesion. Differences between pairs were off by 1.35 J/m², or 143% of their measured size. Ours was the weakest of the one to three interfaces that we calculated for a pair. Those are at 0 K, and their bare faces can be far more reactive than real ones, while most measurements were made hot.", "doubts": ["Some of these results are doubtful; see the notes after them."], "works": {"about": "The work of adhesion parts the two materials, and leaves a perfect face of TiSi2. It's also the work of separation. The last work parts the wire itself, and leaves its 21 nearest atoms in the cell on the partner, in the nearest minimum.", "work_of_adhesion_J_m2": {"r²SCAN": 4.22, "r²SCAN+rVV10": 4.76, "PBEsol": 4.38, "RPBE": 3.66}, "work_of_parting_within_the_wire_J_m2": {"r²SCAN": 2.88, "r²SCAN+rVV10": 3.37, "PBEsol": 3.29, "RPBE": 2.5}, "weaker_cut_by_the_works_of_separation_and_of_parting": {"within the wire": ["r²SCAN", "r²SCAN+rVV10", "PBEsol", "RPBE"]}}, "r²SCAN": {"surface_cells_of_wire_and_partner": [7, 19], "angle_between_their_shortest_lattice_vectors_deg": 4.2, "wire_strain_percent": 0, "partner_principal_strains_percent": [-1.2, -1.8], "wire_thickness_A": 13.0, "partner_thickness_A": 11.1, "wire_atoms_in_a_full_layer": 21, "wire_atoms_added_at_the_interface": 0, "wires_outer_layers": [{"atoms": 21, "spacing_from_the_partners_first_layer_A": 2.35}], "pairs_across_the_interface": {"Si-N": {"shortest_A": 3.7}, "Si-Ta": {"shortest_A": 2.55, "within_3.37_A": {"pairs_per_nm2": 26.2, "mean_A": 2.8}}, "Ti-N": {"shortest_A": 3.95}, "Ti-Ta": {"shortest_A": 2.62, "within_3.96_A": {"pairs_per_nm2": 21.8, "mean_A": 3.23}}}, "layers": {"the wire's first layer": {"Si": {"atoms": 14, "bader_charge_e": -0.78, "hirshfeld_moment_muB": 0.01, "range_of_heights_A": 0.49}, "Ti": {"atoms": 7, "bader_charge_e": 1.18, "hirshfeld_moment_muB": 0.09, "range_of_heights_A": 0.06}}, "the partner's first layer": {"Ta": {"atoms": 19, "bader_charge_e": 0.96, "hirshfeld_moment_muB": 0.02, "range_of_heights_A": 0.23}}, "the wire's middle": {"Si": {"atoms": 28, "bader_charge_e": -0.62, "hirshfeld_moment_muB": 0.0}, "Ti": {"atoms": 14, "bader_charge_e": 1.25, "hirshfeld_moment_muB": 0.0}}, "the partner's middle": {"N": {"atoms": 19, "bader_charge_e": -1.66, "hirshfeld_moment_muB": 0.0}, "Ta": {"atoms": 38, "bader_charge_e": 1.67, "hirshfeld_moment_muB": 0.0}}}, "work_functions_of_the_bare_faces_eV": {"wire": 3.73, "partner, as strained": 5.16}, "sum_of_the_sizes_of_the_atoms_moments_muB": {"joined": 2.9, "parted between the materials": 5.9, "parted within the wire": 6.4}, "with_more_or_fewer_of_the_wires_atoms": {"about": "These are on the relaxations' mesh, with atoms taken from or given to bulk TiSi2. The search's slabs have only about 8 Å of the wire, with a free face, and could slide and rebuild.", "lowest_slab_found_by_atoms_added_eV": {"-3": 1.82, "0": 0.0, "+3": 2.62}}}, "structure": {"about": "The superlattice's repeat, relaxed in r²SCAN, in Å. The interface is at z = 12.08, with the wire below it, and x is the wire's [110].", "cell": [[11.873, 4.132, 0.0], [2.315, 12.397, 0.0], [0.434, 0.321, 24.169]], "atoms": ["Si 1.862 6.778 0.019", "Si 6.886 9.517 0.030", "Si 9.677 5.184 0.043", "Si 11.534 9.243 0.044", "Si 11.966 6.687 0.053", "Si 6.914 6.719 0.055", "Si 4.654 2.365 0.056", "Si 4.646 5.151 0.074", "Si 11.642 14.684 0.176", "Si 2.211 9.549 0.192", "Ti 4.449 7.797 0.209", "Ti 7.105 4.066 0.214", "Ti 6.930 12.130 0.250", "Ti 2.332 12.211 0.251", "Ti 9.185 8.050 0.252", "Ti 11.470 12.011 0.262", "Ti 2.358 3.856 0.275", "Si 9.191 10.695 0.472", "Si 2.337 1.170 0.476", "Ti 8.181 5.931 2.209", "Ti 3.358 5.926 2.217", "Si 10.566 7.309 2.267", "Ti 5.721 10.056 2.285", "Si 5.795 7.331 2.287", "Si 5.745 4.526 2.289", "Si 0.970 4.556 2.294", "Si 3.290 8.664 2.297", "Si 8.249 3.189 2.305", "Si 10.538 4.512 2.310", "Ti 8.130 14.204 2.312", "Si 12.858 11.480 2.323", "Si 8.051 8.705 2.359", "Ti 12.865 14.196 2.371", "Si 3.423 11.458 2.379", "Si 3.485 3.160 2.387", "Ti 10.511 10.036 2.393", "Ti 1.024 1.828 2.396", "Si 10.430 12.803 2.404", "Si 8.099 11.479 2.422", "Si 5.761 12.794 2.427", "Si 8.188 7.301 4.422", "Si 5.695 8.649 4.428", "Si 3.421 7.298 4.430", "Si 8.114 4.554 4.434", "Ti 10.536 5.930 4.437", "Ti 5.767 5.923 4.446", "Si 3.353 4.555 4.459", "Ti 3.361 10.038 4.463", "Ti 12.878 10.058 4.466", "Si 5.834 3.212 4.478", "Si 5.763 11.419 4.479", "Si 12.885 15.590 4.480", "Si 12.834 12.805 4.481", "Si 1.007 0.404 4.482", "Si 10.470 8.635 4.486", "Ti 10.480 14.227 4.487", "Si 10.512 11.451 4.495", "Ti 8.111 10.054 4.495", "Si 1.070 3.224 4.505", "Si 8.074 12.835 4.509", "Ti 3.414 1.808 4.526", "Ti 6.938 7.983 6.545", "Si 4.591 9.349 6.565", "Si 9.284 6.568 6.567", "Ti 4.558 12.135 6.577", "Si 2.154 10.736 6.577", "Si 11.758 5.290 6.583", "Ti 2.188 7.964 6.585", "Si 11.707 13.516 6.589", "Si 6.904 10.765 6.590", "Si 9.347 9.383 6.590", "Si 4.516 6.578 6.595", "Si 11.657 10.732 6.595", "Ti 9.348 3.868 6.608", "Ti 9.306 12.153 6.610", "Si 6.997 5.241 6.611", "Ti 4.581 3.862 6.625", "Ti 11.690 7.997 6.632", "Si 2.236 5.237 6.636", "Si 6.972 13.538 6.642", "Si 6.928 2.493 6.643", "Si 2.164 2.494 6.651", "Si 6.916 9.394 8.645", "Si 4.579 10.708 8.648", "Si 2.237 9.385 8.673", "Ti 14.033 16.283 8.677", "Ti 9.333 7.960 8.678", "Si 6.869 6.634 8.685", "Si 9.245 10.729 8.686", "Ti 11.683 12.130 8.702", "Si 2.303 1.088 8.713", "Si 11.673 14.847 8.749", "Si 11.679 9.417 8.762", "Si 2.110 6.602 8.765", "Ti 4.539 7.983 8.766", "Si 4.621 5.269 8.770", "Si 9.383 13.523 8.777", "Ti 6.948 12.130 8.780", "Si 9.389 5.234 8.790", "Si 11.667 6.613 8.794", "Si 4.572 2.465 8.796", "Ti 7.002 3.871 8.853", "Ti 2.180 3.865 8.863", "Si 8.013 8.622 10.596", "Si 3.475 11.495 10.598", "Ti 8.002 5.980 10.804", "Ti 13.025 14.275 10.810", "Ti 1.177 1.786 10.814", "Ti 5.754 10.058 10.821", "Ti 10.290 9.942 10.822", "Ti 3.274 5.728 10.854", "Ti 8.247 14.395 10.865", "Si 12.902 11.614 10.883", "Si 10.458 12.616 10.895", "Si 3.466 3.080 11.004", "Si 5.732 4.646 11.011", "Si 10.789 4.617 11.020", "Si 8.499 3.117 11.024", "Si 5.781 12.690 11.028", "Si 5.699 7.443 11.029", "Si 10.351 7.174 11.029", "Si 12.556 8.838 11.059", "Si 3.410 8.551 11.064", "Si 8.073 11.584 11.084", "Ta 3.666 11.471 13.137", "Ta 7.821 8.652 13.143", "Ta 11.026 13.495 13.222", "Ta 12.352 10.764 13.232", "Ta 2.984 1.502 13.240", "Ta 6.187 6.231 13.246", "Ta 4.585 3.867 13.250", "Ta 12.594 15.797 13.252", "Ta 2.020 9.038 13.260", "Ta 9.475 11.071 13.264", "Ta 9.114 6.059 13.265", "Ta 10.752 8.444 13.265", "Ta 7.378 3.669 13.266", "Ta 11.935 5.800 13.274", "Ta 1.783 4.047 13.274", "Ta 4.941 8.869 13.289", "Ta 6.540 11.258 13.299", "Ta 8.150 13.589 13.362", "Ta 3.334 6.511 13.370", "N 7.710 6.985 14.691", "N 9.330 9.376 14.691", "N 14.148 16.532 14.696", "N 5.154 12.204 14.708", "N 3.544 9.814 14.709", "N 6.448 9.588 14.712", "N 10.948 11.772 14.715", "N 8.941 4.369 14.724", "N 12.545 14.149 14.726", "N 1.585 2.396 14.734", "N 9.659 14.379 14.736", "N 12.239 9.136 14.737", "N 10.584 6.780 14.744", "N 6.068 4.595 14.749", "N 4.467 2.196 14.751", "N 4.848 7.202 14.761", "N 1.924 7.413 14.761", "N 3.219 4.811 14.762", "N 8.056 11.950 14.769", "Ta 7.828 8.648 16.141", "Ta 3.664 11.474 16.143", "Ta 9.083 6.040 16.159", "Ta 12.656 15.823 16.160", "Ta 4.941 8.869 16.162", "Ta 11.048 13.427 16.165", "Ta 7.466 3.644 16.166", "Ta 6.209 6.261 16.166", "Ta 11.960 5.815 16.167", "Ta 10.705 8.429 16.167", "Ta 2.055 9.084 16.168", "Ta 6.552 11.253 16.171", "Ta 12.317 10.821 16.172", "Ta 9.440 11.033 16.173", "Ta 2.965 1.463 16.175", "Ta 1.710 4.070 16.180", "Ta 4.583 3.858 16.184", "Ta 8.166 13.643 16.188", "Ta 3.325 6.473 16.190", "N 3.553 9.813 17.606", "N 6.445 9.591 17.607", "N 7.706 6.985 17.610", "N 8.967 4.369 17.612", "N 14.159 16.546 17.613", "N 4.827 7.199 17.616", "N 9.322 9.374 17.618", "N 6.085 4.586 17.619", "N 10.582 6.762 17.619", "N 12.548 14.156 17.619", "N 5.164 12.201 17.619", "N 9.669 14.368 17.622", "N 12.201 9.153 17.625", "N 10.937 11.761 17.625", "N 1.942 7.415 17.627", "N 8.057 11.975 17.628", "N 1.587 2.404 17.632", "N 3.205 4.799 17.633", "N 4.463 2.189 17.635", "Ta 4.942 8.869 19.046", "Ta 7.467 3.640 19.057", "Ta 7.826 8.655 19.058", "Ta 6.202 6.254 19.060", "Ta 3.668 11.477 19.062", "Ta 9.081 6.038 19.064", "Ta 6.555 11.260 19.067", "Ta 2.058 9.083 19.071", "Ta 12.662 15.821 19.072", "Ta 10.699 8.432 19.074", "Ta 11.054 13.424 19.074", "Ta 3.327 6.466 19.075", "Ta 8.167 13.642 19.076", "Ta 11.955 5.818 19.077", "Ta 12.321 10.821 19.079", "Ta 4.583 3.855 19.082", "Ta 1.703 4.074 19.083", "Ta 9.443 11.038 19.095", "Ta 2.963 1.466 19.098", "N 6.466 9.595 20.469", "N 3.540 9.807 20.475", "N 9.671 14.342 20.477", "N 4.837 7.207 20.481", "N 7.686 6.989 20.485", "N 6.085 4.590 20.497", "N 12.201 9.172 20.499", "N 8.960 4.377 20.502", "N 14.159 16.542 20.509", "N 10.556 6.762 20.510", "N 1.982 7.398 20.511", "N 3.201 4.788 20.518", "N 5.159 12.203 20.525", "N 8.063 11.978 20.526", "N 12.563 14.166 20.527", "N 4.454 2.196 20.539", "N 9.325 9.377 20.541", "N 1.575 2.393 20.547", "N 10.945 11.767 20.552", "Ta 4.952 8.907 21.865", "Ta 7.452 3.585 21.884", "Ta 6.556 11.261 21.943", "Ta 8.157 13.649 21.947", "Ta 8.993 6.063 21.969", "Ta 10.730 8.451 21.969", "Ta 3.634 11.432 21.972", "Ta 3.402 6.442 21.974", "Ta 1.677 4.059 21.974", "Ta 12.369 10.837 21.980", "Ta 11.091 13.462 21.982", "Ta 7.803 8.623 21.984", "Ta 11.893 5.793 21.985", "Ta 6.201 6.260 21.992", "Ta 4.600 3.892 22.011", "Ta 2.095 9.028 22.011", "Ta 12.641 15.888 22.016", "Ta 9.436 11.041 22.095", "Ta 2.965 1.464 22.104", "Si 5.025 10.939 24.163", "Si 9.688 13.972 24.169"]}, "notes_on_the_results": {"doubts": ["For the cell that is parted in the wire our DFT code warned of lost_moment (in PBEsol and RPBE)."]}, "run_times": ["search for the interface's forms with the learned potentials PET-MAD-XS and PET-MAD, 3 runs (217 atoms): 1,215 to 1,998 s each on 16 vCPUs (AMD EPYC).", "r²SCAN relaxation of a bulk crystal, in our DFT code, 2 runs (2 to 24 atoms): 16 to 127 s each on 8 vCPUs (AMD EPYC).", "r²SCAN relaxation, in our DFT code, 13 runs (214 to 259 atoms): 12 to 72 s each on one H200.", "r²SCAN relaxation, in our DFT code (217 atoms): 33 s on one H100.", "anneals by molecular dynamics, and relaxations with a learned potential, and not DFT (217 atoms): 412 s on one shared H100.", "search for the second interface's translation with the learned potential PET-MAD (259 atoms): 179 s on 8 vCPUs (AMD EPYC).", "r²SCAN single point, in our DFT code, 4 runs (259 atoms): 290 to 1,386 s each on one H200.", "r²SCAN+rVV10 relaxation of a bulk crystal, in our DFT code (24 atoms): 160 s on 8 vCPUs (AMD EPYC).", "r²SCAN+rVV10 single point, in our DFT code, 3 runs (259 atoms): 254 to 729 s each on one H200.", "PBEsol relaxation of a bulk crystal, in our DFT code (24 atoms): 114 s on 8 vCPUs (AMD EPYC).", "PBEsol single point, in our DFT code, 3 runs (259 atoms): 72 to 232 s each on one H200.", "RPBE relaxation of a bulk crystal, in our DFT code (24 atoms): 131 s on 8 vCPUs (AMD EPYC).", "RPBE single point, in our DFT code, 3 runs (259 atoms): 88 to 217 s each on one H200."]}